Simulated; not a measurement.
{"formula": "Sr8CoMn2N8", "space_group": "C2/m", "property": "orbital make-up of the electronic states", "method": {"name": "r²SCAN, with Löwdin's projections of the states", "program": "our DFT code", "known_error": "In our tests on 61 crystals, our DFT code and VASP agreed within 0.05 eV on a centre and 1 point on a share nine times in ten, but another choice of orbitals often changes a share by 10 to 60% of itself, and typically moves a centre by 0.1 eV, or by 0.3 for an early metal's d and 0.7 for a metal's p."}, "notes": ["Our DFT code projects the states on free atoms' orbitals, made orthogonal by Löwdin's method, and our own script averages over energy, so counts and shares are approximate.", "A shell's centre is the mean energy of the middle 80% of its filled states, over all its element's atoms, and its marks are the means around their 10% and 90% points. Its count includes its share of the bonds, so a formally empty shell has one too.", "What a shell has below the lowest energy that is counted, as in the 2s bands of N, O and F, is left out, so its count can be short.", "Energies are from the Fermi level, and states are counted down to −12 eV. A shell may have gaps between its marks, so its centre is a mean and needn't be a level. Weight in a distant band can pull a mark far out, and the centre too.", "Densities of states are of both spins, and are converged to about 5%, except beside narrow peaks and in dips. Those at the Fermi level are averaged over about 0.1 eV, so beside a steep edge they take in its tail.", "The rest of the states lies in shells that aren't named, such as most elements' outer s, or in no orbital, as between the atoms. Most metals' empty p shells aren't projected on, so their neighbours' counts and shares take in part of that weight.", "The empty d shell of Sr is projected on for the shares, and not for the counts.", "The d shell of Sr is wide enough to take in part of the neighbours' states, so its weight at the Fermi level can be too high.", "The remaining notes are on the crystal's structure and ground state.", "r²SCAN can give a metal moments that are too large, or that the real one lacks, and can choose the wrong order."], "caution": "The crystal's structure or ground state is in some doubt; see the notes after the results.", "structure": {"cell": {"a": 18.62, "b": 5.307, "c": 7.473, "beta": 105.44}, "sites": [["Sr", "4i", 0.0969, 0, 0.4656], ["Sr", "4i", 0.1649, 0, 0.97], ["Sr", "4i", 0.2993, 0, 0.6925], ["Sr", "4i", 0.4735, 0, 0.2408], ["Co", "2a", 0, 0, 0], ["Mn", "4i", 0.3128, 0, 0.2918], ["N", "4i", 0.0238, 0, 0.7842], ["N", "4i", 0.2246, 0, 0.3297], ["N", "4i", 0.3238, 0, 0.0724], ["N", "4i", 0.3925, 0, 0.4854]], "relaxed_in": "r²SCAN", "starting_structure": "a guess, made by putting other elements into another crystal's structure, and relaxing or resizing it with learned potentials"}, "values": {"filled_shells": {"Co 3d": {"electrons_per_atom": 7.6, "centre_eV": -2.14, "lower_mark_eV": -4.5, "upper_mark_eV": -0.5}, "Mn 3d": {"electrons_per_atom": 5.4, "centre_eV": -3.08, "lower_mark_eV": -4.8, "upper_mark_eV": -0.5}, "N 2p": {"electrons_per_atom": 4.5, "centre_eV": -3.13, "lower_mark_eV": -4.5, "upper_mark_eV": -1.7}}, "states_at_the_fermi_level_per_eV_per_atom": 0.22, "mean_states_per_eV_per_atom_in_ranges_from_the_fermi_level": {"−1.5 to 0 eV": 0.32, "−0.3 to 0 eV": 0.32, "0 to 0.3 eV": 0.17, "0 to 1.5 eV": 0.29}, "shares_at_the_fermi_level_percent": {"Mn 3d": 43, "N 2p": 42, "Sr 4d": 9, "Co 3d": 3, "the rest": 3}, "states_at_the_fermi_level_per_eV_per_atom_of_its_element": {"Sr 4d": 0.048, "Co 3d": 0.14, "Mn 3d": 0.88, "N 2p": 0.22}}, "ground_state": {"method": "r²SCAN", "program": "our DFT code", "energy_above_hull_meV_per_atom": 0, "magnetic_order": "ferrimagnetic", "kind_of_order_is_decided_in_this_method": false}, "notes_on_the_results": {"notes": ["Within 1.5 eV of the Fermi level the density of states, per eV and atom and averaged over about 0.1 eV, is highest (0.77) at the upper end of that range. Within 1.5 eV of the Fermi level it is lowest (0.099) at +0.35 eV.", "The remaining notes are on the crystal's structure and ground state.", "The magnetic order is undecided, since the lowest states are too close to rank with confidence.", "Without a U, r²SCAN may turn an insulating nitride with moments into a metal: in our tests HSE06 opened a gap of over 0.3 eV in 12 of 40 such metals."]}, "run_times": {"this_property": ["Our DFT code, r²SCAN single point with density of states, 2 runs (19 atoms, 245 k-points, 1,521-point k-mesh for the density of states, spin-polarised): 4.8 to 12 min each on 16 vCPUs (AMD EPYC).", "Of these, the runs added for the analysis of the shells (methods run: r²SCAN) used 3.3 vCPU-hours.", "Of these, the runs added for the analysis of the Fermi level (methods run: r²SCAN) used 78 vCPU-minutes.", "A calculation may also rest on runs that weren't added for it."]}}